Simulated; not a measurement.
{"formula": "Fr2PdBr5", "space_group": "P4/mmm", "property": "orbital make-up of the electronic states", "method": {"name": "r²SCAN+rVV10, with Löwdin's projections of the states", "program": "our DFT code", "known_error": "In our tests on 61 crystals, our DFT code and VASP agreed within 0.05 eV on a centre and 1 point on a share nine times in ten, but another choice of orbitals often changes a share by 10 to 60% of itself, and typically moves a centre by 0.1 eV, or by 0.3 for an early metal's d and 0.7 for a metal's p."}, "notes": ["Our DFT code projects the states on free atoms' orbitals, made orthogonal by Löwdin's method, and our own script averages over energy, so counts and shares are approximate.", "A shell's centre is the mean energy of the middle 80% of its filled states, over all its element's atoms, and its marks are the means around their 10% and 90% points. Its count includes its share of the bonds, so a formally empty shell has one too.", "Energies are from the valence-band top, and states are counted down to −12 eV, or −17 for Br 4p. A shell may have gaps between its marks, so its centre is a mean and needn't be a level. Weight in a distant band can pull a mark far out, and the centre too.", "The shares of the highest filled and the lowest empty state are means over any states that are degenerate with them. Those within 0.3 eV can differ, since a flatter band nearby can outweigh that state.", "The rest of the states lies in shells that aren't named, such as most elements' outer s, or in no orbital, as between the atoms. Most metals' empty p shells aren't projected on, so their neighbours' counts and shares take in part of that weight.", "These states are calculated without spin–orbit coupling, which would split Br 4p.", "The remaining notes are on the crystal's structure and ground state.", "Nearly all the compounds of Fr from which the hull is built are copies of like elements' compounds, so a missing competing phase is likelier than usual.", "r²SCAN+rVV10 can choose the wrong magnetic order, or give one to a crystal that really has none."], "caution": "The crystal's structure or ground state is in some doubt; see the notes after the results.", "values": {"filled_shells": {"Pd 4d": {"electrons_per_atom": 8.7, "centre_eV": -3.32, "lower_mark_eV": -4.7, "upper_mark_eV": -1.3}, "Br 4p": {"electrons_per_atom": 5.4, "centre_eV": -2.26, "lower_mark_eV": -4.5, "upper_mark_eV": -1.2}}, "shares_within_0.3_eV_of_the_valence_band_top_percent": {"Br 4p": 60, "Pd 4d": 35, "the rest": 5}, "shares_within_0.3_eV_of_the_conduction_band_bottom_percent": {"Br 4p": 57, "Pd 4d": 38, "the rest": 5}, "shares_of_the_highest_filled_state_percent": {"Br 4p": 63, "Pd 4d": 33, "the rest": 4}, "shares_of_the_lowest_empty_state_percent": {"Br 4p": 53, "Pd 4d": 42, "the rest": 6}}, "structure": {"cell": {"a": 7.515, "c": 5.362}, "sites": [["Fr", "2e", 0, 0.5, 0.5], ["Pd", "1a", 0, 0, 0], ["Br", "1b", 0, 0, 0.5], ["Br", "4j", 0.2345, 0.2345, 0]], "relaxed_in": "r²SCAN+rVV10", "starting_structure": "a guess, made by putting other elements into another crystal's structure, with its cell estimated from like compounds, by learned potentials and a fit to DFT's volumes"}, "ground_state": {"method": "r²SCAN+rVV10", "program": "our DFT code", "energy_above_hull_meV_per_atom": 0, "magnetic_order": "antiferromagnetic"}, "notes_on_the_results": {"notes": ["The remaining notes are on the crystal's structure and ground state.", "In r²SCAN+rVV10, a gap as narrow as this crystal's is often half the real one, or less."]}, "run_times": {"this_property": ["Our DFT code, r²SCAN+rVV10 single point with density of states (16 atoms, 4×4×4 k-mesh, 392-point k-mesh for the density of states, spin-polarised): 81 s on 16 vCPUs (Intel Xeon)."]}}